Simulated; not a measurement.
{"material": "Amm2 BaTiO₃(010) on P4₂/mnm CoF₂(100)", "family": "junctions of semiconductors and insulators", "design": {"substrate": "CoF2", "film": "BaTiO3 Amm2", "fit": 1}, "method": "One abrupt interface between two stoichiometric slabs in vacuum, at 0 K, with the film strained to the substrate. Indices are on the axes of each space group's standard setting. Each crystal was relaxed beforehand in r²SCAN+rVV10 in VASP. The learned potential PET-MAD ranked its faces and endings, and with D3 chose the arrangement, and but for magnetic metals and some other magnets set the film's thinning and inner displacements and each slab's far face, which DFT holds as they are. r²SCAN+rVV10 in our DFT code (PAW, 480 eV, dipole correction) relaxed up to 6 Å on each side of the interface, and the same atoms of each slab alone, for up to three pairs of endings. The values are those of the pair with the highest work of separation less the cost of its two cuts, which is the potential's less what the bare slabs gain in DFT. Band edges are those of the unstrained bulk crystals in HSE06, plus any spin–orbit shift from r²SCAN in VASP, lined up by the atoms' potentials in each slab's middle, and followed to the interface along any field there.", "check_against_measurements": {"summary": "The valence offsets were compared with published measurements on 103 pairs, whatever face was measured, and the conduction offsets on 40, many of them derived from measured gaps. They were 0.91 and 0.93 eV off (root mean square). Half of the valence offsets were within 0.38 eV, but 19 missed by over 1 eV, and the worst by 3.9 eV. Sorted afterwards, those with a face that is said to be made neutral by a partly filled plane, or with a warning of a field, did no better than predicting no change, and those with a gap of over 6 eV were about 1.2 eV off. The work and the dipole are unchecked. About a fifth of the library was added after this comparison: most of its magnets, ordered alloys and semimetals, every crystal of over 24 atoms, and those with Pr, Nd or a noble gas.", "properties": {"valence offset": {"bar": "missed, with a mean error in a change of 0.92 eV, against a bar of 0.35 and 1.76 for predicting no change", "least_change_taken_as_resolved": "0.95 eV"}, "conduction offset": {"bar": "missed, with a mean error in a change of 0.70 eV, against a bar of 0.35 and 1.42 for predicting no change", "least_change_taken_as_resolved": "0.95 eV"}}}, "warnings": ["HSE06 can miss a magnet's gap by over 1 eV. It makes those of iron(III)'s and chromium(III)'s oxides too wide, and those of manganese(II)'s compounds too narrow.", "Nothing tests how far the two crystals would react in time, or whether this interface could be grown. Other faces, endings or oxygen contents can give very different values."], "caution": "Some of these results are doubtful; see the notes after them.", "substrate": {"formula": "CoF2", "space_group": "P4_2/mnm", "lattice_lengths_A": [4.632, 4.632, 3.179], "face": "(100)", "cells_in_the_ending": 1, "outer_planes_before_relaxing": "F, Co at 0.9 Å, F at 1.8 Å, F at 2.3 Å", "on_the_relaxed_bare_face": "each element's outermost atom lies at a depth of 0.0 Å for F and 1.0 Å for Co", "space_group_note": "The group is that without the spins. The cell was relaxed in a magnetic order of lower symmetry.", "hse06_gap_eV": 4.97, "r2scan_rvv10_gap_without_spin_orbit_coupling_eV": 1.71, "spin_orbit_coupling_included": false, "bare_ionisation_energy_eV": 8.06, "bare_electron_affinity_eV": 3.1}, "film": {"formula": "BaTiO3", "space_group": "Amm2", "lattice_lengths_A": [3.972, 5.668, 5.683], "face": "(010)", "cells_in_the_ending": 1, "outer_planes_before_relaxing": "O, BaTiO at 1.4 Å, O₂ at 2.8 Å (the cut goes through a plane of O₂, and leaves it partly filled, with O)", "on_the_relaxed_bare_face": "each element's outermost atom lies at a depth of 0.0 Å for O, 1.1 Å for Ba and 1.2 Å for Ti", "note": "The lattice lengths are the unstrained crystal's, and the bare levels the strained film's.", "hse06_gap_eV": 3.52, "r2scan_rvv10_gap_without_spin_orbit_coupling_eV": 2.44, "spin_orbit_coupling_included": true, "bare_ionisation_energy_eV": 7.04, "bare_electron_affinity_eV": 3.53}, "fit": "2 cells of BaTiO₃(010) on 3 of CoF₂(100), with [001] along [01-1], in 44.2 Å² and 142 atoms; the film is strained by +0.3% and −2.5% in the plane and +0.8% along its normal", "values": {"valence_offset_eV": -0.28, "conduction_offset_eV": -1.73, "work_of_separation_J_per_m2": 1.72, "shortest_distance_across_A": 1.92, "interface_dipole_eV": -1.3, "alignment": "staggered (type II), with the lower conduction edge in BaTiO₃ and the higher valence edge in CoF₂"}, "standard_errors": {}, "definitions": {"valence_offset_eV": "The film's valence edge less the substrate's.", "conduction_offset_eV": "The film's conduction edge less the substrate's.", "work_of_separation_J_per_m2": "The energy to part the interface into two relaxed slabs, with the film still strained.", "shortest_distance_across_A": "The shortest distance between an atom of the substrate and one of the film.", "interface_dipole_eV": "How far joining raises the film's levels against the substrate's, from where a common vacuum level puts them."}, "search": ["the learned potential PET-MAD, with D3's dispersion, relaxed 32 placings, and has a work of separation of 1.73 J/m² for this one", "CoF₂ ends, before relaxing and in one cell of its face, in F, Co at 0.9 Å, F at 1.8 Å, F at 2.3 Å", "BaTiO₃ ends, before relaxing and in one cell of its face, in O, BaTiO at 1.4 Å, O₂ at 2.8 Å (the cut goes through a plane of O₂, and leaves it partly filled, with O)", "the potential has no spin, and was given Zn in place of Co"], "other_endings": [], "bonding": "shortest distance across 1.92 Å (O–Co, the film's atom first); contacts within 1.17 times their covalent radii and 0.7 Å of both atoms' shortest: O–Co 6.8 per nm² at 1.92–2.07 Å, Ti–F 4.5 per nm² at 2.05–2.14 Å, Ba–F 9.1 per nm² at 2.49–2.73 Å", "magnetism": ["bulk CoF₂ is antiferromagnetic, with 2.7 µB on Co, which came lowest from 7 collinear starts in VASP's r²SCAN before it was relaxed; longer and non-collinear orders weren't tried, and the real crystal's may differ", "in our DFT code's spheres, which differ from VASP's, its magnetic atoms nearest the interface have 2.5 to 2.6 µB on Co, against 2.5 µB on Co at the bare face; inside the slab they have 2.6 µB on Co", "CoF₂'s cells are counted as magnetic ones, and its slab's moments needn't cancel", "with spins started as in the bulk, the joined cell has 0.0 µB, and its parts 0.0"], "moments_of_the_structures_atoms_bohr_magnetons": [-0.09, -2.53, -0.01, 0.02, 2.58, 0.02, -0.02, -2.58, -0.02, 0.02, 2.58, 0.02, -0.02, -2.58, -0.02, 0.02, 2.58, 0.03, -0.02, -2.58, -0.04, 0.04, 2.49, 0.08, -0.09, -2.53, -0.01, 0.02, 2.58, 0.02, -0.02, -2.58, -0.02, 0.02, 2.58, 0.02, -0.02, -2.58, -0.02, 0.02, 2.58, 0.02, -0.02, -2.55, -0.01, 0.02, 2.56, 0.03, -0.09, -2.53, -0.01, 0.02, 2.58, 0.02, -0.02, -2.58, -0.02, 0.02, 2.58, 0.02, -0.02, -2.58, -0.02, 0.02, 2.58, 0.02, -0.02, -2.57, -0.02, 0.03, 2.54, 0.04, 0.0, -0.0, -0.0, 0.0, 0.0, 0.0, 0.0, 0.0, 0.0, 0.0, 0.0, -0.0, -0.0, 0.0, -0.0, -0.0, 0.0, -0.0, 0.0, -0.0, -0.0, -0.0, -0.0, 0.0, 0.0, -0.0, 0.0, -0.0, -0.0, 0.0, 0.0, -0.0, 0.0, 0.02, 0.13, 0.0, -0.0, 0.0, -0.0, 0.0, -0.0, -0.0, 0.0, 0.0, 0.0, 0.0, 0.0, -0.0, 0.0, 0.0, 0.0, 0.0, -0.0, 0.0, 0.0, 0.0, -0.0, 0.0, 0.0, 0.0, 0.0, 0.0, 0.0, 0.0, 0.0, 0.0, 0.0, 0.01, 0.01, 0.05], "structure": {"cell_A": [[3.179, 4.632, 0.0], [-6.358, 4.632, 0.0], [0.0, 0.0, 51.84]], "symbols": "F Co F F Co F F Co F F Co F F Co F F Co F F Co F F Co F F Co F F Co F F Co F F Co F F Co F F Co F F Co F F Co F F Co F F Co F F Co F F Co F F Co F F Co F F Co F F Co F O Ba Ti O O O Ba Ti O O O Ba Ti O O O Ba Ti O O O Ba Ti O O O Ba Ti O O O Ba Ti O O O Ba Ti O O O Ba Ti O O O Ba Ti O O O Ba Ti O O O Ba Ti O O O Ba Ti O O O Ba Ti O O", "substrate_atoms": 72, "positions_from_the_learned_potential_A": [[-3.18, 6.33, 6.68], [-1.59, 6.9, 7.64], [-3.18, 7.96, 8.52], [-1.59, 5.59, 9.14], [-0.0, 0.0, 10.02], [-4.77, 3.7, 10.91], [-3.18, 6.02, 11.45], [-1.59, 6.95, 12.36], [-3.18, 7.86, 13.27], [-1.59, 5.54, 13.76], [-3.18, 9.26, 14.67], [-4.77, 3.72, 15.58], [-3.18, 6.04, 16.08], [-1.59, 6.95, 16.99], [-3.18, 7.86, 17.9], [-1.59, 5.54, 18.39], [0.0, 0.0, 19.3], [-4.76, 3.74, 20.24], [-3.16, 6.07, 20.72], [-1.62, 7.0, 21.67], [-3.25, 8.05, 22.46], [-1.66, 5.55, 23.02], [-3.17, 4.53, 23.91], [-1.59, 8.1, 24.36], [-0.0, 1.7, 6.68], [-4.77, 6.9, 7.64], [-0.0, 3.33, 8.52], [-4.77, 5.59, 9.14], [-0.0, 4.63, 10.02], [1.59, 3.7, 10.91], [0.0, 1.39, 11.45], [-4.77, 6.95, 12.36], [-0.0, 3.23, 13.27], [-4.77, 5.54, 13.76], [-0.0, 4.63, 14.67], [1.59, 3.72, 15.58], [0.0, 1.41, 16.08], [-4.77, 6.95, 16.99], [-0.0, 3.23, 17.9], [-4.77, 5.54, 18.39], [-0.0, 4.63, 19.3], [1.57, 3.72, 20.22], [-0.02, 1.35, 20.84], [1.61, 2.36, 21.63], [-0.07, 3.07, 22.77], [-4.59, 5.61, 23.01], [-6.22, 4.78, 23.97], [2.36, 3.6, 25.5], [-0.0, 6.33, 6.68], [-1.59, 2.27, 7.64], [-3.18, 3.33, 8.52], [1.59, 5.59, 9.14], [-3.18, 4.63, 10.02], [-1.59, 3.7, 10.91], [0.0, 6.02, 11.45], [-1.59, 2.32, 12.36], [-3.18, 3.23, 13.27], [1.59, 5.54, 13.76], [-3.18, 4.63, 14.67], [-1.59, 3.72, 15.58], [0.0, 6.04, 16.08], [-1.59, 2.32, 16.99], [-3.18, 3.23, 17.9], [1.59, 5.54, 18.39], [-3.18, 4.63, 19.3], [-1.57, 3.68, 20.23], [0.0, 5.94, 20.81], [-1.59, 2.24, 21.62], [-3.09, 3.18, 22.45], [1.44, 5.4, 23.56], [-0.32, 4.52, 24.1], [-0.5, 5.97, 25.6], [-2.3, 3.55, 45.16], [-1.5, 1.25, 44.1], [-1.6, 4.53, 43.9], [0.2, 3.69, 44.0], [-2.24, 3.6, 42.49], [-0.62, 5.98, 42.58], [0.09, 3.55, 41.08], [-3.15, 2.33, 41.14], [-1.45, 1.26, 41.13], [-0.65, 5.91, 39.72], [-2.24, 3.6, 39.67], [-1.51, 1.24, 38.27], [-1.56, 4.69, 38.27], [0.15, 3.58, 38.27], [-2.24, 3.6, 36.86], [-0.65, 5.91, 36.81], [0.08, 3.56, 35.41], [-3.15, 2.38, 35.41], [-1.44, 1.26, 35.41], [-0.65, 5.91, 34.0], [-2.24, 3.6, 33.96], [-1.51, 1.24, 32.55], [-1.56, 4.69, 32.55], [0.15, 3.58, 32.55], [-2.24, 3.62, 31.15], [-0.66, 5.92, 31.12], [0.11, 3.52, 29.7], [-3.12, 2.31, 29.72], [-1.48, 1.3, 29.7], [-0.7, 5.91, 28.33], [-2.3, 3.57, 28.18], [-1.47, 1.24, 26.83], [-1.47, 4.62, 26.91], [0.12, 3.62, 26.96], [-1.92, 3.88, 25.23], [-5.48, 5.87, 45.16], [-4.68, 3.56, 44.1], [-4.77, 6.84, 43.9], [-2.98, 6.0, 44.0], [-5.42, 5.92, 42.49], [-3.8, 8.3, 42.58], [-3.09, 5.87, 41.08], [-6.33, 4.65, 41.14], [-4.63, 3.58, 41.13], [-3.83, 8.23, 39.72], [-5.42, 5.91, 39.67], [-4.68, 3.56, 38.27], [1.62, 2.38, 38.27], [-3.03, 5.9, 38.27], [-5.42, 5.91, 36.86], [-3.83, 8.23, 36.81], [-3.1, 5.87, 35.41], [0.03, 0.06, 35.41], [-4.62, 3.58, 35.41], [-3.83, 8.23, 34.0], [-5.42, 5.91, 33.96], [-4.68, 3.56, 32.55], [1.62, 2.38, 32.55], [-3.03, 5.9, 32.55], [-5.42, 5.94, 31.18], [-3.84, 8.24, 31.12], [-3.11, 5.86, 29.69], [-6.29, 4.63, 29.68], [-4.63, 3.59, 29.73], [-3.82, 8.26, 28.33], [-5.44, 5.91, 28.29], [-4.7, 3.49, 26.85], [-4.73, 6.84, 26.77], [-3.08, 5.91, 26.84], [0.79, 1.26, 25.54]], "relaxed_positions_A": [[-3.18, 6.33, 6.68], [-1.59, 6.9, 7.64], [-3.18, 7.96, 8.52], [-1.59, 5.59, 9.14], [-0.0, 0.0, 10.02], [-4.77, 3.7, 10.91], [-3.18, 6.02, 11.45], [-1.59, 6.95, 12.36], [-3.18, 7.86, 13.27], [-1.59, 5.54, 13.76], [-3.18, 9.26, 14.67], [-4.77, 3.72, 15.58], [-3.18, 6.04, 16.08], [-1.59, 6.95, 16.99], [-3.18, 7.86, 17.9], [-1.59, 5.54, 18.39], [0.0, 0.0, 19.3], [-4.76, 3.73, 20.19], [-3.16, 6.1, 20.67], [-1.61, 7.01, 21.64], [-3.24, 8.07, 22.39], [-1.59, 5.57, 22.99], [-3.1, 4.58, 23.83], [-1.54, 8.11, 24.27], [-0.0, 1.7, 6.68], [-4.77, 6.9, 7.64], [-0.0, 3.33, 8.52], [-4.77, 5.59, 9.14], [-0.0, 4.63, 10.02], [1.59, 3.7, 10.91], [0.0, 1.39, 11.45], [-4.77, 6.95, 12.36], [0.0, 3.23, 13.27], [-4.77, 5.54, 13.76], [0.0, 4.63, 14.67], [1.59, 3.72, 15.58], [0.0, 1.41, 16.08], [-4.77, 6.95, 16.99], [0.0, 3.23, 17.9], [-4.77, 5.54, 18.39], [0.0, 4.63, 19.3], [1.57, 3.73, 20.19], [0.0, 1.36, 20.79], [1.6, 2.38, 21.61], [-0.04, 3.1, 22.73], [-4.59, 5.59, 22.93], [-6.19, 4.78, 23.94], [2.31, 3.63, 25.36], [-0.0, 6.33, 6.68], [-1.59, 2.27, 7.64], [-3.18, 3.33, 8.52], [1.59, 5.59, 9.14], [-3.18, 4.63, 10.02], [-1.59, 3.7, 10.91], [0.0, 6.02, 11.45], [-1.59, 2.32, 12.36], [-3.18, 3.23, 13.27], [1.59, 5.54, 13.76], [-3.18, 4.63, 14.67], [-1.59, 3.72, 15.58], [0.0, 6.04, 16.08], [-1.59, 2.32, 16.99], [-3.18, 3.23, 17.9], [1.59, 5.54, 18.39], [-3.18, 4.63, 19.3], [-1.57, 3.65, 20.21], [-0.01, 5.97, 20.77], [-1.59, 2.2, 21.67], [-3.1, 3.23, 22.38], [1.46, 5.46, 23.39], [-0.26, 4.49, 24.11], [-0.5, 5.96, 25.48], [-2.32, 3.55, 45.07], [-1.52, 1.25, 44.02], [-1.61, 4.52, 43.81], [0.19, 3.68, 43.91], [-2.26, 3.6, 42.41], [-0.63, 5.98, 42.5], [0.08, 3.55, 41.0], [-3.17, 2.33, 41.06], [-1.46, 1.26, 41.05], [-0.67, 5.91, 39.63], [-2.25, 3.59, 39.59], [-1.52, 1.24, 38.18], [-1.58, 4.69, 38.18], [0.14, 3.58, 38.18], [-2.26, 3.59, 36.78], [-0.66, 5.91, 36.73], [0.07, 3.55, 35.33], [-3.17, 2.37, 35.33], [-1.45, 1.26, 35.33], [-0.67, 5.91, 33.92], [-2.25, 3.59, 33.87], [-1.52, 1.24, 32.47], [-1.58, 4.69, 32.47], [0.14, 3.58, 32.47], [-2.26, 3.61, 31.05], [-0.68, 5.92, 31.02], [0.1, 3.53, 29.62], [-3.12, 2.33, 29.65], [-1.5, 1.3, 29.6], [-0.71, 5.93, 28.22], [-2.31, 3.58, 28.11], [-1.48, 1.27, 26.76], [-1.48, 4.65, 26.85], [0.11, 3.64, 26.85], [-1.92, 3.86, 25.17], [-5.49, 5.86, 45.07], [-4.7, 3.56, 44.02], [-4.79, 6.84, 43.81], [-2.99, 6.0, 43.91], [-5.44, 5.91, 42.41], [-3.81, 8.29, 42.5], [-3.1, 5.86, 41.0], [-6.35, 4.65, 41.06], [-4.64, 3.58, 41.05], [-3.84, 8.23, 39.63], [-5.43, 5.91, 39.59], [-4.7, 3.55, 38.18], [1.6, 2.37, 38.18], [-3.04, 5.89, 38.18], [-5.43, 5.91, 36.78], [-3.84, 8.23, 36.73], [-3.11, 5.87, 35.33], [0.01, 0.06, 35.33], [-4.63, 3.58, 35.33], [-3.84, 8.23, 33.92], [-5.43, 5.91, 33.87], [-4.7, 3.55, 32.47], [1.6, 2.37, 32.47], [-3.04, 5.89, 32.47], [-5.44, 5.93, 31.08], [-3.85, 8.24, 31.02], [-3.12, 5.87, 29.62], [-6.29, 4.64, 29.59], [-4.65, 3.6, 29.63], [-3.83, 8.27, 28.22], [-5.44, 5.93, 28.19], [-4.7, 3.51, 26.76], [-4.74, 6.87, 26.7], [-3.09, 5.92, 26.74], [0.78, 1.26, 25.45]], "largest_force_eV_per_A": 0.035}, "notes_on_the_results": {"warnings": ["BaTiO₃'s bare levels, and so the dipole, are those of its partly filled plane, and may be far from a real surface's. So may the line-up, where the crystals hardly bond.", "CoF₂'s d shells can be filled in several ways of nearly equal energy, and no lower one was sought, in the bulk or in a slab. Its gap and the work are less sure for that.", "The joined cell has rearranged, moving an atom of F in CoF₂ by 2.6 Å, and another search could end elsewhere.", "The crystals have begun to react or mix, and the values include that. These atoms have lost at least half of their shortest bonds to their own crystal, and are bonded to the other: 2 F of CoF₂ (from Co to Ti)."]}, "run_times": ["structure search with the learned potential PET-MAD and D3 (142 atoms): 450 s on 16 vCPUs (AMD EPYC).", "r²SCAN+rVV10 potentials and edges of a bulk crystal in our DFT code, 2 runs (5 to 6 atoms): 6 to 17 s each on 16 vCPUs (AMD EPYC, Intel Xeon).", "HSE06 band edges of a bulk crystal in our DFT code, 2 runs (5 to 6 atoms): 8 to 19 s each on 16 vCPUs (AMD EPYC, Intel Xeon).", "r²SCAN+rVV10 relaxation of a slab in our DFT code, 3 runs (70 to 142 atoms): 64 to 2,393 s each on 16 vCPUs (AMD EPYC).", "r²SCAN+rVV10 single point of a slab in our DFT code (142 atoms): 460 s on 60 vCPUs (Intel Xeon).", "r²SCAN+rVV10 single point of a slab in our DFT code, 2 runs (70 to 72 atoms): 167 to 178 s each on 16 vCPUs (AMD EPYC, Intel Xeon)."]}